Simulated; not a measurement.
{"material": "P-3m1 HfSe₂(0001) on F-43m YPtSb(110)", "family": "junctions of semiconductors and insulators", "design": {"substrate": "YPtSb", "film": "HfSe2", "fit": 1}, "method": "One abrupt interface between two stoichiometric slabs in vacuum, at 0 K, with the film strained to the substrate. Indices are on the axes of each space group's standard setting. Each crystal was relaxed beforehand in r²SCAN+rVV10 in VASP. The learned potential PET-MAD ranked its faces and endings, and with D3 chose the arrangement, and but for magnetic metals and some other magnets set the film's thinning and inner displacements and each slab's far face, which DFT holds as they are. r²SCAN+rVV10 in our DFT code (PAW, 480 eV, dipole correction) relaxed up to 6 Å on each side of the interface, and the same atoms of each slab alone, for up to three pairs of endings. The values are those of the pair with the highest work of separation less the cost of its two cuts, which is the potential's less what the bare slabs gain in DFT. Band edges are those of the unstrained bulk crystals in HSE06, plus any spin–orbit shift from r²SCAN in VASP, lined up by the atoms' potentials in each slab's middle, and followed to the interface along any field there.", "check_against_measurements": {"summary": "The valence offsets were compared with published measurements on 103 pairs, whatever face was measured, and the conduction offsets on 40, many of them derived from measured gaps. They were 0.91 and 0.93 eV off (root mean square). Half of the valence offsets were within 0.38 eV, but 19 missed by over 1 eV, and the worst by 3.9 eV. Sorted afterwards, those with a face that is said to be made neutral by a partly filled plane, or with a warning of a field, did no better than predicting no change, and those with a gap of over 6 eV were about 1.2 eV off. The work and the dipole are unchecked. About a fifth of the library was added after this comparison: most of its magnets, ordered alloys and semimetals, every crystal of over 24 atoms, and those with Pr, Nd or a noble gas.", "properties": {"valence offset": {"bar": "missed, with a mean error in a change of 0.92 eV, against a bar of 0.35 and 1.76 for predicting no change", "least_change_taken_as_resolved": "0.95 eV"}, "conduction offset": {"bar": "missed, with a mean error in a change of 0.70 eV, against a bar of 0.35 and 1.42 for predicting no change", "least_change_taken_as_resolved": "0.95 eV"}}}, "known_limit": "Our DFT code often warns that a k-mesh, which is shifted off Γ, lacks the crystal's symmetry. For 107 bulk crystals with that warning, the HSE06 gaps were within 0.1 eV of VASP's. Its effect on the slabs is untested.", "warnings": ["Nothing tests how far the two crystals would react in time, or whether this interface could be grown. Other faces, endings or oxygen contents can give very different values."], "caution": "Some of these results are doubtful; see the notes after them.", "substrate": {"formula": "YPtSb", "space_group": "F-43m", "lattice_lengths_A": [6.566, 6.566, 6.566], "face": "(110)", "cells_in_the_ending": 1, "outer_planes_before_relaxing": "YPtSb, YPtSb at 2.3 Å", "on_the_relaxed_bare_face": "each element's outermost atom lies at a depth of 0.0 Å for Sb, 0.1 Å for Y and 0.3 Å for Pt", "hse06_gap_eV": 0.64, "r2scan_rvv10_gap_without_spin_orbit_coupling_eV": 0.53, "spin_orbit_coupling_included": true, "bare_ionisation_energy_eV": 3.64, "bare_electron_affinity_eV": 3.0}, "film": {"formula": "HfSe2", "space_group": "P-3m1", "lattice_lengths_A": [3.755, 3.755, 6.19], "face": "(0001)", "cells_in_the_ending": 1, "outer_planes_before_relaxing": "Se, Hf at 1.6 Å", "on_the_relaxed_bare_face": "each element's outermost atom lies at a depth of 0.0 Å for Se and 1.6 Å for Hf", "note": "The lattice lengths are the unstrained crystal's, and the bare levels the strained film's.", "hse06_gap_eV": 1.0, "r2scan_rvv10_gap_without_spin_orbit_coupling_eV": 0.78, "spin_orbit_coupling_included": true, "bare_ionisation_energy_eV": 5.87, "bare_electron_affinity_eV": 4.88}, "fit": "10 cells of HfSe₂(0001) on 4 of YPtSb(110), with [1-100] along [001], in 121.9 Å² and 240 atoms; the film is strained by +0.9% and −1.1% in the plane and +0.5% along its normal", "values": {"valence_offset_eV": -1.0, "conduction_offset_eV": -0.65, "work_of_separation_J_per_m2": 0.71, "shortest_distance_across_A": 2.71, "interface_dipole_eV": 1.23, "alignment": "a broken gap (type III), with the lower conduction edge in HfSe₂ and the higher valence edge in YPtSb"}, "standard_errors": {"valence_offset_eV": 0.2, "conduction_offset_eV": 0.2, "interface_dipole_eV": 0.2}, "definitions": {"valence_offset_eV": "The film's valence edge less the substrate's.", "conduction_offset_eV": "The film's conduction edge less the substrate's.", "work_of_separation_J_per_m2": "The energy to part the interface into two relaxed slabs, with the film still strained.", "shortest_distance_across_A": "The shortest distance between an atom of the substrate and one of the film.", "interface_dipole_eV": "How far joining raises the film's levels against the substrate's, from where a common vacuum level puts them.", "standard_errors": "Rough allowances for tied endings, a field in a slab, charge in r²SCAN's bands or a semimetal's gap on the k-mesh. They aren't statistical, and leave out the method's own error."}, "search": ["the learned potential PET-MAD, with D3's dispersion, relaxed 32 placings, and has a work of separation of 0.83 J/m² for this one", "YPtSb ends, before relaxing and in one cell of its face, in YPtSb, YPtSb at 2.3 Å", "HfSe₂ ends, before relaxing and in one cell of its face, in Se, Hf at 1.6 Å"], "other_endings": [], "bonding": "shortest distance across 2.71 Å (Se–Pt, the film's atom first); contacts within 1.17 times their covalent radii and 0.7 Å of both atoms' shortest: Se–Pt 1.6 per nm² at 2.71–2.72 Å, Se–Y 6.6 per nm² at 2.96–3.38 Å", "structure": {"cell_A": [[0.0, 6.566, 0.0], [-18.57, 0.0, 0.0], [0.0, 0.0, 60.48]], "symbols": "Y Pt Sb Y Pt Sb Y Pt Sb Y Pt Sb Y Pt Sb Y Pt Sb Y Pt Sb Y Pt Sb Y Pt Sb Y Pt Sb Y Pt Sb Y Pt Sb Y Pt Sb Y Pt Sb Y Pt Sb Y Pt Sb Y Pt Sb Y Pt Sb Y Pt Sb Y Pt Sb Y Pt Sb Y Pt Sb Y Pt Sb Y Pt Sb Y Pt Sb Y Pt Sb Y Pt Sb Y Pt Sb Y Pt Sb Y Pt Sb Y Pt Sb Y Pt Sb Y Pt Sb Y Pt Sb Y Pt Sb Y Pt Sb Y Pt Sb Y Pt Sb Y Pt Sb Y Pt Sb Se Hf Se Se Hf Se Se Hf Se Se Hf Se Se Hf Se Se Hf Se Se Hf Se Se Hf Se Se Hf Se Se Hf Se Se Hf Se Se Hf Se Se Hf Se Se Hf Se Se Hf Se Se Hf Se Se Hf Se Se Hf Se Se Hf Se Se Hf Se Se Hf Se Se Hf Se Se Hf Se Se Hf Se Se Hf Se Se Hf Se Se Hf Se Se Hf Se Se Hf Se Se Hf Se Se Hf Se Se Hf Se Se Hf Se Se Hf Se Se Hf Se Se Hf Se Se Hf Se Se Hf Se Se Hf Se Se Hf Se", "substrate_atoms": 120, "positions_from_the_learned_potential_A": [[-11.6, 3.27, 7.63], [-13.93, 4.96, 7.83], [-11.61, 6.56, 7.53], [-13.93, 0.02, 9.95], [-11.61, 1.68, 9.93], [-13.93, 3.27, 9.96], [-11.61, 3.28, 12.27], [-13.93, 4.92, 12.27], [-11.61, 0.0, 12.27], [-13.93, 6.57, 14.59], [-11.61, 1.64, 14.59], [-13.93, 3.28, 14.59], [-11.61, 3.28, 16.92], [-13.93, 4.92, 16.92], [-11.61, 0.0, 16.92], [-13.93, 0.0, 19.24], [-11.61, 1.64, 19.24], [-13.93, 3.28, 19.24], [-11.61, 3.28, 21.56], [-13.93, 4.92, 21.56], [-11.61, 6.57, 21.56], [-13.93, 0.0, 23.88], [-11.61, 1.64, 23.88], [-13.93, 3.28, 23.88], [-11.6, 3.3, 26.16], [-13.93, 5.0, 26.24], [-11.6, 6.56, 26.24], [-13.92, 6.45, 28.71], [-11.61, 1.58, 28.42], [-13.93, 3.14, 28.29], [-6.96, 3.27, 7.63], [-9.28, 4.96, 7.83], [-6.96, 6.56, 7.53], [-9.28, 0.02, 9.95], [-6.97, 1.68, 9.93], [-9.29, 3.27, 9.96], [-6.96, 3.28, 12.27], [-9.28, 4.92, 12.27], [-6.96, 0.0, 12.27], [-9.28, 6.57, 14.59], [-6.96, 1.64, 14.59], [-9.28, 3.28, 14.59], [-6.96, 3.28, 16.92], [-9.28, 4.92, 16.92], [-6.96, 0.0, 16.92], [-9.28, 0.0, 19.24], [-6.96, 1.64, 19.24], [-9.28, 3.28, 19.24], [-6.96, 3.28, 21.56], [-9.28, 4.92, 21.56], [-6.96, 6.57, 21.56], [-9.28, 0.0, 23.88], [-6.96, 1.64, 23.88], [-9.28, 3.28, 23.88], [-6.95, 3.3, 26.15], [-9.29, 4.99, 26.25], [-6.96, 6.52, 26.22], [-9.28, 6.45, 28.74], [-6.97, 1.63, 28.29], [-9.28, 3.18, 28.35], [-2.32, 3.27, 7.63], [-4.64, 4.96, 7.83], [-2.32, 6.56, 7.53], [-4.64, 0.02, 9.95], [-2.32, 1.68, 9.93], [-4.64, 3.27, 9.96], [-2.32, 3.28, 12.27], [-4.64, 4.92, 12.27], [-2.32, 0.0, 12.27], [-4.64, 6.57, 14.59], [-2.32, 1.64, 14.59], [-4.64, 3.28, 14.59], [-2.32, 3.28, 16.92], [-4.64, 4.92, 16.92], [-2.32, 0.0, 16.92], [-4.64, 0.0, 19.24], [-2.32, 1.64, 19.24], [-4.64, 3.28, 19.24], [-2.32, 3.28, 21.56], [-4.64, 4.92, 21.56], [-2.32, 6.57, 21.56], [-4.64, 0.0, 23.88], [-2.32, 1.64, 23.88], [-4.64, 3.28, 23.88], [-2.33, 3.3, 26.15], [-4.64, 4.99, 26.26], [-2.32, 6.53, 26.22], [-4.63, 6.46, 28.75], [-2.3, 1.63, 28.29], [-4.64, 3.2, 28.41], [-16.25, 3.27, 7.63], [-18.57, 4.96, 7.83], [-16.25, 6.56, 7.53], [-18.57, 0.02, 9.95], [-16.25, 1.68, 9.93], [-0.0, 3.27, 9.96], [-16.25, 3.28, 12.27], [0.0, 4.92, 12.27], [-16.25, 0.0, 12.27], [0.0, 6.57, 14.59], [-16.25, 1.64, 14.59], [0.0, 3.28, 14.59], [-16.25, 3.28, 16.92], [0.0, 4.92, 16.92], [-16.25, 0.0, 16.92], [0.0, 0.0, 19.24], [-16.25, 1.64, 19.24], [0.0, 3.28, 19.24], [-16.25, 3.28, 21.56], [0.0, 4.92, 21.56], [-16.25, 6.57, 21.56], [0.0, 0.0, 23.88], [-16.25, 1.64, 23.88], [0.0, 3.28, 23.88], [-16.25, 3.3, 26.16], [-18.56, 4.99, 26.25], [-16.25, 6.56, 26.24], [-18.56, 6.45, 28.74], [-16.24, 1.58, 28.42], [-18.57, 3.18, 28.35], [-0.93, 5.87, 52.95], [-17.64, 0.42, 51.4], [-17.64, 4.8, 49.84], [-0.92, 5.89, 46.72], [-17.64, 0.43, 45.16], [-17.64, 4.82, 43.6], [-0.92, 5.89, 40.5], [-17.64, 0.43, 38.94], [-17.64, 4.82, 37.39], [-0.89, 5.87, 34.38], [-17.66, 0.46, 32.81], [-17.67, 4.87, 31.16], [-4.64, 5.87, 52.95], [-2.79, 0.42, 51.4], [-2.79, 4.8, 49.84], [-4.64, 5.89, 46.72], [-2.78, 0.43, 45.16], [-2.78, 4.82, 43.6], [-4.64, 5.89, 40.5], [-2.78, 0.43, 38.94], [-2.78, 4.82, 37.39], [-4.64, 5.85, 34.44], [-2.79, 0.39, 32.92], [-2.81, 4.85, 31.19], [-2.78, 2.59, 52.95], [-0.93, 3.7, 51.4], [-0.93, 1.51, 49.84], [-2.78, 2.61, 46.72], [-0.92, 3.71, 45.16], [-0.92, 1.53, 43.6], [-2.78, 2.61, 40.5], [-0.92, 3.71, 38.94], [-0.92, 1.53, 37.39], [-2.77, 2.63, 34.36], [-0.98, 3.74, 32.79], [-1.02, 1.51, 31.22], [-8.36, 5.87, 52.95], [-6.5, 0.42, 51.4], [-6.5, 4.8, 49.84], [-8.35, 5.89, 46.72], [-6.49, 0.43, 45.16], [-6.49, 4.82, 43.6], [-8.35, 5.89, 40.5], [-6.49, 0.43, 38.94], [-6.49, 4.82, 37.39], [-8.4, 5.87, 34.38], [-6.5, 0.39, 32.93], [-6.48, 4.85, 31.19], [-6.5, 2.59, 52.95], [-4.65, 3.7, 51.4], [-4.64, 1.51, 49.84], [-6.49, 2.61, 46.72], [-4.64, 3.71, 45.16], [-4.64, 1.53, 43.6], [-6.49, 2.61, 40.5], [-4.64, 3.71, 38.94], [-4.64, 1.53, 37.39], [-6.52, 2.63, 34.36], [-4.65, 3.73, 32.85], [-4.65, 1.5, 31.34], [-12.07, 5.87, 52.95], [-10.22, 0.42, 51.4], [-10.21, 4.8, 49.84], [-12.07, 5.89, 46.72], [-10.21, 0.43, 45.16], [-10.21, 4.82, 43.6], [-12.07, 5.89, 40.5], [-10.21, 0.43, 38.94], [-10.21, 4.82, 37.39], [-12.11, 5.96, 34.28], [-10.2, 0.46, 32.81], [-10.19, 4.87, 31.17], [-10.21, 2.59, 52.95], [-8.36, 3.7, 51.4], [-8.36, 1.51, 49.84], [-10.21, 2.61, 46.72], [-8.35, 3.71, 45.16], [-8.35, 1.53, 43.6], [-10.21, 2.61, 40.5], [-8.35, 3.71, 38.94], [-8.35, 1.53, 37.39], [-10.23, 2.66, 34.28], [-8.32, 3.74, 32.79], [-8.27, 1.51, 31.22], [-15.78, 5.87, 52.95], [-13.93, 0.42, 51.4], [-13.93, 4.8, 49.84], [-15.78, 5.89, 46.72], [-13.92, 0.43, 45.16], [-13.92, 4.82, 43.6], [-15.78, 5.89, 40.5], [-13.92, 0.43, 38.94], [-13.92, 4.82, 37.39], [-15.76, 5.96, 34.28], [-13.93, 0.52, 32.72], [-13.93, 4.86, 31.17], [-13.93, 2.59, 52.95], [-12.07, 3.7, 51.4], [-12.07, 1.51, 49.84], [-13.92, 2.61, 46.72], [-12.07, 3.71, 45.16], [-12.07, 1.53, 43.6], [-13.92, 2.61, 40.5], [-12.07, 3.71, 38.94], [-12.07, 1.53, 37.39], [-13.93, 2.69, 34.23], [-12.04, 3.79, 32.75], [-12.0, 1.56, 31.08], [-17.64, 2.59, 52.95], [-15.79, 3.7, 51.4], [-15.78, 1.51, 49.84], [-17.64, 2.61, 46.72], [-15.78, 3.71, 45.16], [-15.78, 1.53, 43.6], [-17.64, 2.61, 40.5], [-15.78, 3.71, 38.94], [-15.78, 1.53, 37.39], [-17.63, 2.66, 34.28], [-15.82, 3.8, 32.74], [-15.85, 1.56, 31.08]], "relaxed_positions_A": [[-11.6, 3.27, 7.63], [-13.93, 4.96, 7.83], [-11.61, 6.56, 7.53], [-13.93, 0.02, 9.95], [-11.61, 1.68, 9.93], [-13.93, 3.27, 9.96], [-11.61, 3.28, 12.27], [-13.93, 4.92, 12.27], [-11.61, 0.0, 12.27], [-13.93, 6.57, 14.59], [-11.61, 1.64, 14.59], [-13.93, 3.28, 14.59], [-11.61, 3.28, 16.92], [-13.93, 4.92, 16.92], [-11.61, 0.0, 16.92], [-13.93, 0.0, 19.24], [-11.61, 1.64, 19.24], [-13.93, 3.28, 19.24], [-11.61, 3.28, 21.56], [-13.93, 4.92, 21.56], [-11.61, 6.57, 21.56], [-13.93, 0.0, 23.88], [-11.61, 1.64, 23.88], [-13.93, 3.28, 23.88], [-11.6, 3.3, 26.18], [-13.93, 5.0, 26.22], [-11.6, 6.56, 26.24], [-13.93, 6.48, 28.71], [-11.59, 1.58, 28.4], [-13.93, 3.16, 28.29], [-6.96, 3.27, 7.63], [-9.28, 4.96, 7.83], [-6.96, 6.56, 7.53], [-9.28, 0.02, 9.95], [-6.97, 1.68, 9.93], [-9.29, 3.27, 9.96], [-6.96, 3.28, 12.27], [-9.28, 4.92, 12.27], [-6.96, 0.0, 12.27], [-9.28, 6.57, 14.59], [-6.96, 1.64, 14.59], [-9.28, 3.28, 14.59], [-6.96, 3.28, 16.92], [-9.28, 4.92, 16.92], [-6.96, 0.0, 16.92], [-9.28, 0.0, 19.24], [-6.96, 1.64, 19.24], [-9.28, 3.28, 19.24], [-6.96, 3.28, 21.56], [-9.28, 4.92, 21.56], [-6.96, 6.57, 21.56], [-9.28, 0.0, 23.88], [-6.96, 1.64, 23.88], [-9.28, 3.28, 23.88], [-6.96, 3.28, 26.18], [-9.29, 4.98, 26.21], [-6.96, 6.51, 26.24], [-9.29, 6.44, 28.73], [-6.95, 1.59, 28.3], [-9.27, 3.16, 28.35], [-2.32, 3.27, 7.63], [-4.64, 4.96, 7.83], [-2.32, 6.56, 7.53], [-4.64, 0.02, 9.95], [-2.32, 1.68, 9.93], [-4.64, 3.27, 9.96], [-2.32, 3.28, 12.27], [-4.64, 4.92, 12.27], [-2.32, 0.0, 12.27], [-4.64, 6.57, 14.59], [-2.32, 1.64, 14.59], [-4.64, 3.28, 14.59], [-2.32, 3.28, 16.92], [-4.64, 4.92, 16.92], [-2.32, 0.0, 16.92], [-4.64, 0.0, 19.24], [-2.32, 1.64, 19.24], [-4.64, 3.28, 19.24], [-2.32, 3.28, 21.56], [-4.64, 4.92, 21.56], [-2.32, 6.57, 21.56], [-4.64, 0.0, 23.88], [-2.32, 1.64, 23.88], [-4.64, 3.28, 23.88], [-2.33, 3.28, 26.18], [-4.64, 4.97, 26.23], [-2.32, 6.51, 26.24], [-4.64, 6.38, 28.78], [-2.33, 1.59, 28.3], [-4.64, 3.15, 28.43], [-16.25, 3.27, 7.63], [-18.57, 4.96, 7.83], [-16.25, 6.56, 7.53], [-18.57, 0.02, 9.95], [-16.25, 1.68, 9.93], [-0.0, 3.27, 9.96], [-16.25, 3.28, 12.27], [0.0, 4.92, 12.27], [-16.25, 0.0, 12.27], [0.0, 6.57, 14.59], [-16.25, 1.64, 14.59], [0.0, 3.28, 14.59], [-16.25, 3.28, 16.92], [0.0, 4.92, 16.92], [-16.25, 0.0, 16.92], [0.0, 0.0, 19.24], [-16.25, 1.64, 19.24], [0.0, 3.28, 19.24], [-16.25, 3.28, 21.56], [0.0, 4.92, 21.56], [-16.25, 6.57, 21.56], [0.0, 0.0, 23.88], [-16.25, 1.64, 23.88], [0.0, 3.28, 23.88], [-16.25, 3.3, 26.18], [-18.57, 4.98, 26.21], [-16.26, 6.56, 26.24], [-18.56, 6.44, 28.73], [-16.26, 1.58, 28.4], [-18.59, 3.16, 28.35], [-0.93, 5.84, 52.96], [-17.65, 0.38, 51.41], [-17.65, 4.76, 49.85], [-0.93, 5.86, 46.73], [-17.64, 0.39, 45.17], [-17.64, 4.78, 43.62], [-0.93, 5.86, 40.51], [-17.64, 0.39, 38.96], [-17.64, 4.78, 37.4], [-0.89, 5.85, 34.36], [-17.64, 0.43, 32.79], [-17.65, 4.85, 31.15], [-4.65, 5.84, 52.96], [-2.8, 0.38, 51.41], [-2.79, 4.76, 49.85], [-4.65, 5.86, 46.73], [-2.79, 0.39, 45.17], [-2.79, 4.78, 43.62], [-4.65, 5.86, 40.51], [-2.79, 0.39, 38.96], [-2.79, 4.78, 37.4], [-4.65, 5.84, 34.42], [-2.79, 0.4, 32.9], [-2.81, 4.86, 31.17], [-2.79, 2.55, 52.96], [-0.94, 3.67, 51.41], [-0.94, 1.48, 49.85], [-2.79, 2.57, 46.73], [-0.93, 3.68, 45.17], [-0.93, 1.5, 43.62], [-2.79, 2.57, 40.51], [-0.93, 3.68, 38.96], [-0.93, 1.5, 37.4], [-2.77, 2.63, 34.34], [-0.96, 3.73, 32.76], [-1.01, 1.49, 31.2], [-8.36, 5.84, 52.96], [-6.51, 0.38, 51.41], [-6.51, 4.76, 49.85], [-8.36, 5.86, 46.73], [-6.5, 0.39, 45.17], [-6.5, 4.78, 43.62], [-8.36, 5.86, 40.51], [-6.5, 0.39, 38.96], [-6.5, 4.78, 37.4], [-8.4, 5.85, 34.37], [-6.5, 0.4, 32.9], [-6.49, 4.86, 31.17], [-6.51, 2.55, 52.96], [-4.65, 3.67, 51.41], [-4.65, 1.48, 49.85], [-6.5, 2.57, 46.73], [-4.65, 3.68, 45.17], [-4.65, 1.5, 43.62], [-6.5, 2.57, 40.51], [-4.65, 3.68, 38.96], [-4.65, 1.5, 37.4], [-6.52, 2.63, 34.35], [-4.65, 3.72, 32.8], [-4.65, 1.48, 31.32], [-12.08, 5.84, 52.96], [-10.22, 0.38, 51.41], [-10.22, 4.76, 49.85], [-12.07, 5.86, 46.73], [-10.22, 0.39, 45.17], [-10.22, 4.78, 43.62], [-12.07, 5.86, 40.51], [-10.22, 0.39, 38.96], [-10.22, 4.78, 37.4], [-12.1, 5.9, 34.3], [-10.22, 0.43, 32.79], [-10.21, 4.85, 31.15], [-10.22, 2.55, 52.96], [-8.37, 3.67, 51.41], [-8.36, 1.48, 49.85], [-10.22, 2.57, 46.73], [-8.36, 3.68, 45.17], [-8.36, 1.5, 43.62], [-10.22, 2.57, 40.51], [-8.36, 3.68, 38.96], [-8.36, 1.5, 37.4], [-10.23, 2.63, 34.27], [-8.33, 3.73, 32.76], [-8.28, 1.49, 31.21], [-15.79, 5.84, 52.96], [-13.94, 0.38, 51.41], [-13.94, 4.76, 49.85], [-15.79, 5.86, 46.73], [-13.93, 0.39, 45.17], [-13.93, 4.78, 43.62], [-15.79, 5.86, 40.51], [-13.93, 0.39, 38.96], [-13.93, 4.78, 37.4], [-15.76, 5.9, 34.3], [-13.93, 0.44, 32.71], [-13.93, 4.8, 31.14], [-13.93, 2.55, 52.96], [-12.08, 3.67, 51.41], [-12.08, 1.48, 49.85], [-13.93, 2.57, 46.73], [-12.07, 3.68, 45.17], [-12.07, 1.5, 43.62], [-13.93, 2.57, 40.51], [-12.07, 3.68, 38.96], [-12.07, 1.5, 37.4], [-13.93, 2.63, 34.22], [-12.05, 3.74, 32.72], [-12.02, 1.5, 31.09], [-17.65, 2.55, 52.96], [-15.79, 3.67, 51.41], [-15.79, 1.48, 49.85], [-17.64, 2.57, 46.73], [-15.79, 3.68, 45.17], [-15.79, 1.5, 43.62], [-17.64, 2.57, 40.51], [-15.79, 3.68, 38.96], [-15.79, 1.5, 37.4], [-17.64, 2.63, 34.27], [-15.81, 3.74, 32.72], [-15.84, 1.5, 31.08]], "largest_force_eV_per_A": 0.018}, "notes_on_the_results": {"warnings": ["In r²SCAN's narrower gaps the two crystals' bands overlap, so charge that passes between them may make the offsets too small."]}, "run_times": ["structure search with the learned potential PET-MAD and D3 (240 atoms): 217 s on 16 vCPUs (AMD EPYC).", "r²SCAN+rVV10 potentials and edges of a bulk crystal in our DFT code, 2 runs (3 atoms): 3 to 6 s each on 16 vCPUs (AMD EPYC).", "HSE06 band edges of a bulk crystal in our DFT code, 2 runs (3 atoms): 6 to 9 s each on 16 vCPUs (AMD EPYC).", "r²SCAN+rVV10 relaxation of a slab in our DFT code (240 atoms): 1,387 s on 60 vCPUs (AMD EPYC).", "r²SCAN+rVV10 single point of a slab in our DFT code (240 atoms): 599 s on 60 vCPUs (AMD EPYC).", "r²SCAN+rVV10 relaxation of a slab in our DFT code, 2 runs (120 atoms): 125 to 476 s each on 16 vCPUs (AMD EPYC).", "r²SCAN+rVV10 single point of a slab in our DFT code, 2 runs (120 atoms): 108 to 338 s each on 16 vCPUs (AMD EPYC, Intel Xeon)."]}